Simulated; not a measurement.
{"formula": "Sr2Y2Ge2O", "space_group": "I4/mmm", "property": "orbital make-up of the electronic states", "method": {"name": "r²SCAN, with Löwdin's projections of the states", "program": "our DFT code", "known_error": "In our tests on 61 crystals, our DFT code and VASP agreed within 0.05 eV on a centre and 1 point on a share nine times in ten, but another choice of orbitals often changes a share by 10 to 60% of itself, and typically moves a centre by 0.1 eV, or by 0.3 for an early metal's d and 0.7 for a metal's p."}, "notes": ["Our DFT code projects the states on free atoms' orbitals, made orthogonal by Löwdin's method, and our own script averages over energy, so counts and shares are approximate.", "A shell's centre is the mean energy of the middle 80% of its filled states, over all its element's atoms, and its marks are the means around their 10% and 90% points. Its count includes its share of the bonds, so a formally empty shell has one too.", "What a shell has below the lowest energy that is counted, as in the 2s bands of N, O and F, is left out, so its count can be short.", "Energies are from the Fermi level, and states are counted down to −12 eV, or −17 for Ge 4s. A shell may have gaps between its marks, so its centre is a mean and needn't be a level. Weight in a distant band can pull a mark far out, and the centre too.", "Densities of states are of both spins, and are converged to about 5%, except beside narrow peaks and in dips. Those at the Fermi level are averaged over about 0.1 eV, so beside a steep edge they take in its tail.", "The rest of the states lies in shells that aren't named, such as most elements' outer s, or in no orbital, as between the atoms. Most metals' empty p shells aren't projected on, so their neighbours' counts and shares take in part of that weight.", "The empty d shell of Sr is projected on for the shares, and not for the counts.", "The d shells of Sr and Y are wide enough to take in part of the neighbours' states, so their weight in the filled states and at the Fermi level can be too high."], "caution": "The crystal's structure or ground state is in some doubt; see the notes after the results.", "structure": {"cell": {"a": 4.645, "c": 16.532}, "sites": [["Sr", "4e", 0, 0, 0.1755], ["Y", "4c", 0, 0.5, 0], ["Ge", "4e", 0, 0, 0.3767], ["O", "2a", 0, 0, 0]], "relaxed_in": "r²SCAN", "starting_structure": "a guess, made by putting other elements into another crystal's structure, and relaxing or resizing it with learned potentials"}, "values": {"filled_shells": {"Y 4d": {"electrons_per_atom": 1.8, "centre_eV": -3.02, "lower_mark_eV": -7.2, "upper_mark_eV": -0.9}, "Ge 4s": {"electrons_per_atom": 1.5, "centre_eV": -7.84, "lower_mark_eV": -8.3, "upper_mark_eV": -6.3}, "Ge 4p": {"electrons_per_atom": 3.8, "centre_eV": -1.54, "lower_mark_eV": -2.6, "upper_mark_eV": -0.6}, "O 2p": {"electrons_per_atom": 5.0, "centre_eV": -5.61, "lower_mark_eV": -6.4, "upper_mark_eV": -4.9}}, "states_at_the_fermi_level_per_eV_per_atom": 0.086, "mean_states_per_eV_per_atom_in_ranges_from_the_fermi_level": {"−1.5 to 0 eV": 0.57, "−0.3 to 0 eV": 0.1, "0 to 0.3 eV": 0.1, "0 to 1.5 eV": 0.5}, "shares_at_the_fermi_level_percent": {"Ge 4p": 56, "Y 4d": 26, "Sr 4d": 10, "O 2p": 2, "Ge 4s": 1, "the rest": 5}, "states_at_the_fermi_level_per_eV_per_atom_of_its_element": {"Sr 4d": 0.03, "Y 4d": 0.077, "Ge 4s": 0.004, "Ge 4p": 0.17, "O 2p": 0.013}}, "ground_state": {"method": "r²SCAN", "program": "our DFT code", "energy_above_hull_meV_per_atom": 0, "magnetic_order": "none"}, "notes_on_the_results": {"notes": ["Within 1.5 eV of the Fermi level the density of states, per eV and atom and averaged over about 0.1 eV, is highest (1.73) at −1.40 eV. It stays above half of that from −1.53 to −1.27 eV, which reaches beyond those 1.5 eV. Within 1.5 eV of the Fermi level it is lowest (0.062) at −0.05 eV.", "The remaining notes are on the crystal's structure and ground state.", "The ground state's bands, in r²SCAN, touch or overlap only slightly, and that functional can close a real gap."]}, "run_times": {"this_property": ["Our DFT code, r²SCAN single point with density of states, 2 runs (7 atoms, 8×8×8 k-mesh, 15×15×15 k-mesh for the density of states): 20 to 22 s each on 16 vCPUs (AMD EPYC).", "Of these, the runs added for the analysis of the shells (methods run: r²SCAN) used 5.9 vCPU-minutes.", "Of these, the runs added for the analysis of the Fermi level (methods run: r²SCAN) used 5.3 vCPU-minutes.", "A calculation may also rest on runs that weren't added for it."]}}